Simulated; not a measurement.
{"reaction": "Ir(acac)(cod) + H2O → IrH(acac)(cod)(OH)", "what": "Oxidative addition in the gas: the metal inserts into the O–H bond of H2O.", "abbreviations": {"acac": "acetylacetonate, C5H7O2", "cod": "1,5-cyclooctadiene, C8H12"}, "about": "One reaction of two uncharged molecules in the gas. The first is a precursor for atomic layer or chemical vapour deposition, a fragment of one or the product of its earlier exchanges, and the other a co-reactant, etchant, by-product or radical that it may meet. Such reactions run where doses overlap, and are only analogues of those on a surface. The reaction was listed by rule, so the same pair may react faster in another way, and its molecules may never have been made. Each is taken as a monomer, though some, such as BH3 and many of Al's, dimerise. Formulas show which atoms are joined, and no multiple bonds.", "method": {"program": "PySCF 2.15.1, in Gaussian basis sets with density fitting. Elements beyond Kr have scalar-relativistic core potentials, and lighter ones no relativity.", "search": "The learned potential OrbMol-v2 searched each molecule's shapes, conformers and spins. It sought the path from random guesses with the bonds half made, and by drawing the free molecules together, and followed each saddle down on both sides. Isomers of one complex are taken to interconvert freely.", "structures": "The lowest few forms of each molecule and the lowest path's saddles were relaxed in ωB97X-D3(BJ), in def2-TZVP with def2-SVP on C and H. So were that path's intermediates, and the reactants' complex and the deepest one where the potential binds them by over 34 kJ/mol, in one whole spin. That functional also gave the harmonic vibrations (by finite differences), the dipoles, the Mayer bond orders and the Hirshfeld charges, whose free atoms are spherical, spin-restricted Hartree–Fock ones.", "energies": "Single points on those structures in def2-TZVPD, with no counterpoise correction. ωB97M-V is the main method, and each molecule has the spin that is lowest in it. Open shells are unrestricted, and so is a singlet saddle, pair's complex or molecule with a partly filled d shell, where ωB97X-D3(BJ) finds that lower. Those states were tested for stability only in that functional, from which the others start. The d⁰ molecules of Cr, Ru and Os were tested too, unless a doubt says otherwise, but are taken as open shells only where all four functionals prefer that by 8 kJ/mol or more, since exact exchange favours it. Other singlet molecules are restricted and untested. r²SCAN has no exact exchange, and usually puts barriers too low. Spin–orbit coupling is left out, but for the levels of free O, OH and halogen atoms, which are from separate first-order PBE0 runs in our DFT code.", "thermal_terms": "Ideal gases at 1 bar, of rigid rotors with unscaled harmonic vibrations, each in one conformer. The entropy of modes under about 100 cm⁻¹ is damped by Grimme's formula. All the methods share these terms.", "rates": "Transition-state theory from the free reactants over each saddle, with Eckart's tunnelling. That is in series with their meeting, as hard spheres 5 Å across, and with the products' parting, by detailed balance with such a meeting (or for a single product, with its falling apart at kT/h). They're forward rates, in the limit of high pressure, with any complex in a steady state. An error of 10 kJ/mol changes one eightfold at 300 °C. The shared entropies' error can be tenfold too, and isn't in the spread."}, "known_errors": ["Against measurements on small molecules, ωB97M-V missed three of our five marks. Its reaction enthalpies are off by 7 kJ/mol on average (8%) in 27 cases with no transition metal, which passed, and by 20 (24%) in 14 with one, which missed. Its 16 rates of abstraction are off threefold on average, which passed. Its 12 other rates are off twentyfold, and their changes between like cases by 106%, which missed. The worst are its only two of transition metals: Ti(NMe2)4 with NH3 is ten million times too slow, for no known reason, and Fe(CO)4 with H2, which changes spin, 20,000 times too fast. Its 20 activation energies are off by 7 kJ/mol (42%), which missed. In that order CCSD(T), which lacks that Ti case, is off by 6%, 16%, elevenfold, eightfold and 21%. Four more cases have no calculated rate. Nearly all the rates are of silanes and germanes, and none is of Mo, W, Ru, Rh or Ir, nor of an exchange between centres, a silylation, an addition to an oxo or a transfer of O.", "In 47 random cases with a rate, most of them small, a separate search from other random starts gave one over ten times higher in 1 (2%), by 300,000 times, and over ten times lower in 2.", "DFT refines only the potential's lowest saddle for a stage, unless that fails. "], "molecules": {"Ir(acac)(cod)": {"spin": "singlet", "charges_e": ["Ir +0.20"], "dipole_D": 1.87, "symmetry_number": 2}, "H2O": {"spin": "singlet", "reacting_bonds": ["O–H 0.96 Å, order 1.00"], "dipole_D": 2.05, "symmetry_number": 2}, "IrH(acac)(cod)(OH)": {"spin": "singlet", "reacting_bonds": ["Ir–O 2.00 Å, order 0.90", "Ir–H 1.55 Å, order 0.87"], "charges_e": ["Ir +0.34"], "dipole_D": 3.2, "symmetry_number": 1}}, "the_parted_bond_in_the_product": "O–H 2.44 Å, order 0.00", "reaction_enthalpy_at_298_K_kJ_mol": {"ωB97M-V": 37.7, "PW6B95-D3(BJ)": 49.8, "PBE0-D3(BJ)": 45.7, "r²SCAN-D4": 22.4, "range": "27.4 kJ/mol, 70% of their mean size", "signs": "agree"}, "of_which_zero_point_kJ_mol": 9.2, "reaction_entropy_at_298_K_J_mol_K": -152.5, "ωB97M-V_reaction_free_energy_at_1_bar_kJ_mol": {"100 °C": 94.7, "200 °C": 110.0, "300 °C": 125.2, "400 °C": 140.1}, "paths": [{"whole_spin": "singlet", "tries": 184, "path": "The lowest found. A lower one may exist.", "stages": [{"saddle_between": "the reactants' complex and the product, by descents on the potential, whose saddle is like this one", "imaginary_mode_cm-1": "1248i", "enthalpy_over_the_free_reactants_at_298_K_kJ_mol": {"ωB97M-V": 139.2, "PW6B95-D3(BJ)": 146.9, "PBE0-D3(BJ)": 135.8, "r²SCAN-D4": 113.4, "range": "33.5 kJ/mol, 25% of their mean size", "signs": "agree"}, "of_which_zero_point_kJ_mol": 0.0, "entropy_at_298_K_J_mol_K": -145.9, "parting": ["O–H 1.42 Å, order 0.34"], "forming": ["Ir–O 2.14 Å, order 0.58", "Ir–H 1.62 Å, order 0.59"], "charge_on_the_first_reactants_atoms_e": 0.12, "structure_Å": "Ir 0.00 0.00 0.00; C -3.57 2.73 -0.07; H -3.06 3.64 0.28; H -4.29 2.99 -0.85; H -4.11 2.31 0.80; C -2.53 1.74 -0.53; O -1.67 1.42 0.33; C -2.60 1.25 -1.86; H -3.41 1.64 -2.48; C -1.73 0.33 -2.46; C -1.95 -0.05 -3.90; H -1.07 0.24 -4.49; H -2.05 -1.15 -3.97; H -2.85 0.42 -4.33; O -0.73 -0.25 -1.92; C 1.08 -0.61 1.73; H 0.48 -1.37 2.23; C 0.66 0.73 1.88; H -0.24 0.90 2.47; C 1.62 1.92 1.76; H 1.30 2.69 2.48; H 2.62 1.61 2.07; C 1.63 2.50 0.34; H 2.60 2.99 0.12; H 0.86 3.28 0.26; C 1.30 1.45 -0.71; H 0.94 1.86 -1.66; C 1.92 0.15 -0.78; H 1.95 -0.31 -1.78; C 3.05 -0.28 0.16; H 3.62 0.61 0.47; H 3.75 -0.92 -0.39; C 2.50 -1.03 1.38; H 2.47 -2.11 1.15; H 3.16 -0.92 2.26; O -1.25 -1.65 0.56; H 0.06 -1.62 0.00; H -1.81 -1.81 -0.21"}]}], "rates": {"°C": [100, 200, 300, 400], "log10_rate_constant_cm3_per_molecule_and_s": {"ωB97M-V": [-33.0, -29.0, -26.3, -24.3], "PW6B95-D3(BJ)": [-34.1, -29.8, -27.0, -24.9], "PBE0-D3(BJ)": [-32.6, -28.6, -25.9, -24.0], "r²SCAN-D4": [-29.4, -26.1, -23.9, -22.3], "range": [4.7, 3.7, 3.1, 2.6]}, "ωB97M-V_log10_chance_per_collision": [-23.8, -19.7, -17.1, -15.2], "ωB97M-V_limited_at_300_°C_by": "a saddle", "ωB97M-V_tunnelling_factor_at_the_highest_saddle": [3.3, 2.0, 1.6, 1.4]}, "doubts": ["A single product has to lose its energy in collisions, so at a reactor's low pressure the rate can be far lower, or the product may fall apart in another way."], "run_times": ["search over shapes, conformers and spins, with the learned potential OrbMol-v2, 2 runs (35 to 38 atoms): 185 to 299 s each on 16 vCPUs (AMD EPYC).", "ωB97X-D3(BJ) relaxations and vibrations, and single points in four functionals, in PySCF, 2 runs (35 to 38 atoms): 6,619 to 8,823 s each on 16 vCPUs (AMD EPYC, Intel Xeon).", "search over shapes, conformers and spins, with the learned potential OrbMol-v2 (3 atoms): 13 s on 4 vCPUs (Intel Xeon).", "ωB97X-D3(BJ) relaxations and vibrations, and single points in four functionals, in PySCF (3 atoms): 18 s on 4 vCPUs (AMD EPYC).", "search for a reaction's path, with the learned potential OrbMol-v2, 2 runs (38 atoms): 1,048 to 2,943 s each on 16 vCPUs (AMD EPYC, Intel Xeon).", "ωB97X-D3(BJ) saddle search and vibrations, and single points in four functionals, in PySCF (38 atoms): 7,427 s on 16 vCPUs (AMD EPYC)."]}